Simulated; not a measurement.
{"material": "amorphous Si₅₃Mg₄₇ oxide", "family": "silicate, aluminate and oxynitride glasses", "design": {"Al": 0, "Mg": 47, "Sr": 0, "La": 0, "Y": 0, "Sc": 0, "Ta": 0, "Ti": 0, "nitrogen": 0}, "nominal_atomic_percent": {"Si": 20.95, "Mg": 18.58, "O": 60.47}, "method": "One small cell of this glass, which a learned potential quenched from the melt. r²SCAN in the DFT code relaxed the atoms without spin, in a cell whose volume the potential had set, and HSE06 was run on the result. A gap lies between a cell's highest filled and lowest empty levels at Γ, so tail and defect states count. The formation energy is from the elements' crystals and O₂ and N₂ molecules, with no correction. The quench is many orders of magnitude faster than any real melt's, and the glass has no hydrogen or pores, so a deposited film may be denser or lighter. This composition may crystallise or unmix when it is really melted.", "check_against_measurements": "None of these values has been checked against measurements.", "atoms_in_the_cell": {"Mg": 15, "O": 49, "Si": 17}, "shows_crystalline_order": false, "formation_energy_ev_per_atom": -2.918, "r2scan_gap_ev": 4.0, "hse06_gap_ev": 5.122, "relaxation": {"converged": true, "steps": 6, "energy_change_ev": -0.104, "largest_force_left_ev_per_angstrom": 0.041}, "structure_from_the_learned_potential": {"cubic_cell_side_angstrom": 10.147, "positions_angstrom": {"Mg": [[7.486, 1.042, 2.473], [9.499, 2.77, 4.242], [5.685, 6.404, 2.071], [0.404, 4.95, 1.306], [10.142, 5.739, 6.504], [5.356, 2.489, 1.283], [2.86, 9.14, 7.899], [4.124, 3.852, 5.227], [4.043, 1.937, 8.472], [2.017, 6.443, 3.667], [1.688, 2.663, 0.168], [7.237, 8.024, 3.946], [2.947, 6.875, 10.02], [7.306, 5.548, 6.26], [1.989, 0.803, 5.311]], "O": [[2.52, 2.66, 5.845], [9.0, 5.307, 5.034], [7.653, 2.505, 6.445], [3.113, 9.002, 9.818], [7.274, 2.461, 0.949], [9.355, 4.086, 2.798], [4.045, 0.425, 7.191], [1.58, 4.798, 7.304], [9.087, 0.835, 0.943], [6.654, 8.471, 8.249], [7.617, 6.333, 2.998], [1.889, 6.558, 5.593], [2.213, 4.01, 1.42], [6.303, 9.857, 5.996], [8.71, 4.694, 7.536], [0.003, 7.508, 7.562], [0.31, 0.973, 4.211], [2.134, 2.474, 8.442], [3.874, 5.247, 9.432], [9.971, 3.278, 0.356], [6.159, 4.337, 5.195], [5.273, 2.026, 5.389], [3.286, 6.413, 1.914], [5.286, 3.338, 8.213], [5.449, 8.298, 3.187], [10.113, 8.898, 9.808], [8.565, 2.15, 8.748], [6.219, 5.879, 8.131], [5.95, 7.143, 0.338], [0.224, 6.347, 2.882], [0.031, 8.582, 4.954], [7.598, 2.318, 3.95], [1.335, 9.78, 6.826], [0.377, 9.219, 2.333], [4.952, 4.308, 1.926], [7.364, 7.506, 5.871], [1.517, 0.688, 0.635], [5.556, 0.802, 2.551], [3.987, 10.081, 4.617], [8.379, 6.899, 9.402], [2.857, 7.233, 7.929], [4.079, 5.204, 6.77], [0.813, 6.393, 9.976], [3.308, 9.708, 2.198], [0.06, 2.759, 6.68], [3.925, 1.427, 0.252], [8.247, 9.65, 3.488], [8.727, 9.552, 6.934], [3.12, 4.72, 3.807]], "Si": [[7.267, 8.823, 6.797], [9.019, 5.566, 3.413], [4.925, 0.5, 5.858], [9.916, 7.362, 9.263], [6.77, 7.097, 9.155], [8.753, 3.1, 7.455], [3.092, 0.083, 0.685], [2.658, 6.048, 6.896], [1.617, 3.151, 7.091], [0.022, 8.887, 6.579], [8.69, 2.33, 0.216], [3.416, 4.775, 2.196], [6.716, 2.838, 5.171], [0.169, 9.913, 0.892], [9.833, 9.672, 3.753], [4.878, 4.87, 8.282], [4.672, 9.707, 3.088]]}}, "structure_relaxed_by_dft": {"cubic_cell_side_angstrom": 10.147, "positions_angstrom": {"Mg": [[7.471, 1.013, 2.451], [9.41, 2.816, 4.178], [5.73, 6.338, 2.04], [0.397, 4.927, 1.27], [10.142, 5.734, 6.479], [5.364, 2.489, 1.357], [2.88, 9.147, 7.91], [4.13, 3.89, 5.239], [4.126, 1.952, 8.509], [1.993, 6.429, 3.648], [1.697, 2.647, 0.186], [7.23, 8.016, 3.94], [2.956, 6.847, 10.023], [7.316, 5.534, 6.257], [1.93, 0.877, 5.373]], "O": [[2.536, 2.696, 5.891], [9.024, 5.236, 4.996], [7.792, 2.526, 6.312], [3.152, 9.0, 9.822], [7.262, 2.435, 0.953], [9.305, 4.093, 2.712], [4.071, 0.441, 7.215], [1.579, 4.823, 7.341], [9.085, 0.818, 0.925], [6.643, 8.474, 8.243], [7.615, 6.331, 3.006], [1.86, 6.546, 5.584], [2.207, 3.986, 1.433], [6.288, 9.811, 5.959], [8.713, 4.692, 7.523], [10.145, 7.518, 7.559], [0.282, 1.01, 4.216], [2.238, 2.511, 8.493], [3.909, 5.257, 9.421], [9.969, 3.241, 0.283], [6.152, 4.331, 5.197], [5.294, 2.018, 5.399], [3.259, 6.39, 1.908], [5.31, 3.367, 8.125], [5.427, 8.289, 3.232], [10.134, 8.876, 9.832], [8.441, 2.157, 8.731], [6.233, 5.894, 8.113], [5.942, 7.151, 0.336], [0.216, 6.322, 2.857], [0.026, 8.621, 4.975], [7.529, 2.335, 3.865], [1.327, 9.8, 6.863], [0.356, 9.243, 2.358], [4.939, 4.307, 1.938], [7.411, 7.498, 5.868], [1.532, 0.672, 0.647], [5.541, 0.79, 2.578], [3.954, 10.097, 4.639], [8.376, 6.902, 9.415], [2.831, 7.249, 7.935], [4.065, 5.246, 6.752], [0.813, 6.368, 9.955], [3.316, 9.683, 2.199], [0.123, 2.727, 6.817], [3.949, 1.418, 0.286], [8.229, 9.661, 3.51], [8.712, 9.572, 6.938], [3.107, 4.711, 3.806]], "Si": [[7.267, 8.81, 6.794], [9.015, 5.55, 3.381], [4.926, 0.498, 5.861], [9.917, 7.35, 9.263], [6.764, 7.101, 9.157], [8.772, 3.095, 7.459], [3.112, 0.073, 0.689], [2.646, 6.068, 6.898], [1.659, 3.178, 7.165], [0.012, 8.91, 6.603], [8.664, 2.309, 0.188], [3.403, 4.767, 2.198], [6.722, 2.832, 5.142], [0.178, 9.911, 0.9], [9.81, 9.699, 3.777], [4.887, 4.895, 8.251], [4.661, 9.695, 3.112]]}}, "run_times": ["a learned potential's quench at 7 K/ps in LAMMPS, 4 melts to a run, 4 runs (400 to 402 atoms): 4,731 to 4,855 s each on 4 vCPUs (AMD EPYC).", "a learned potential's quench of 6 small cells in LAMMPS (81 atoms): 302 s on 4 vCPUs (AMD EPYC).", "r²SCAN relaxation, 6 runs (81 atoms): 20 to 40 s each on 16 vCPUs (AMD EPYC, Intel Xeon).", "r²SCAN single point, 6 runs (81 atoms): 5 to 10 s each on 16 vCPUs (AMD EPYC, Intel Xeon).", "HSE06 single point, 6 runs (81 atoms): 14 to 34 s each on 16 vCPUs (AMD EPYC, Intel Xeon)."]}